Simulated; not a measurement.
{"formula": "ZrAl", "space_group": "Cmcm", "property": "Bader charges", "method": {"name": "r²SCAN, with Bader's analysis of the density", "program": "our DFT code", "known_error": "In our tests on over 100 crystals, our DFT code's and VASP's mean charges of an element differed by 0.01 e in the median, and by about 0.3 e at most, in perchlorates, where our DFT code's match a calculation with all the electrons."}, "notes": ["A Bader charge is not an oxidation state: in a salt it's usually smaller, and in an alloy it also counts how the atoms share the space.", "Our own script averages the atoms' charges, and gives any maximum of the density on a bond between two like atoms of a non-metal or metalloid to those atoms.", "Electrons between the atoms, as in an electride, count as an atom's unless the density has a maximum there.", "The remaining notes are on the crystal's structure and ground state.", "A crystal with this formula and space group has been made, but this one began from another, predicted structure, and needn't have the same arrangement of atoms."], "caution": "The crystal's structure or ground state is in some doubt; see the notes after the results.", "structure": {"cell": {"a": 3.369, "b": 10.904, "c": 4.274}, "sites": [["Zr", "4c", 0, 0.1592, 0.25], ["Al", "4c", 0, 0.4289, 0.25]], "relaxed_in": "r²SCAN", "starting_structure": "a guess, made by putting other elements into a known structure and scaling its cell"}, "values": {"mean_charges_e": {"Zr": 0.99, "Al": -0.99}, "mean_basin_volumes_Å3": {"Zr": 17.9, "Al": 21.4}}, "ground_state": {"method": "r²SCAN", "program": "our DFT code", "energy_above_hull_meV_per_atom": 22, "magnetic_order": "none"}, "notes_on_the_results": {"notes": ["The remaining notes are on the crystal's structure and ground state.", "The crystal's relaxation moved far from the starting structure.", "Learned potentials relaxed some other structures of this formula and put them higher, and DFT didn't calculate them, so one may still be lower."]}, "run_times": {"this_property": ["Our DFT code, r²SCAN single point with Bader charges (4 atoms, 2,560 k-points): 9 s on 4 vCPUs (AMD EPYC)."]}}